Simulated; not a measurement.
{"formula": "TiMnAl6", "space_group": "P4/mmm", "property": "altermagnetism and spin splitting", "method": {"name": "r²SCAN", "program": "dft", "known_error": "Its classing of a given order agreed with a second analysis for all 137 antiferromagnets in our tests, so it is as sure as the calculated order and structure."}, "notes": ["The remaining notes are on the crystal's structure and ground state.", "r²SCAN can give a metal moments that are too large, or that the real one lacks, and can choose the wrong order."], "values": {"is_altermagnet": false, "largest_spin_moment_within_a_sphere_μB": 2.67}, "structure": {"cell": {"a": 3.811, "c": 8.181}, "sites": [["Ti", "1a", 0, 0, 0], ["Mn", "1d", 0.5, 0.5, 0.5], ["Al", "1b", 0, 0, 0.5], ["Al", "1c", 0.5, 0.5, 0], ["Al", "4i", 0, 0.5, 0.2574]], "relaxed_in": "r²SCAN", "starting_structure": "a guess, made by putting other elements into another crystal's structure, and relaxing or resizing it with learned potentials"}, "ground_state": {"method": "r²SCAN", "program": "dft", "energy_above_hull_meV_per_atom": 0, "magnetic_order": "antiferromagnetic"}, "notes_on_the_results": {"notes": ["In the calculated order, spins are parallel out to 7.62 Å, and opposed in all of the Mn–Mn pairs at 8.18 Å and in none at 8.52 Å. The real crystal's pattern can be another.", "It isn't an altermagnet, since a translation takes one spin's atoms to the other's, which makes the two spins' bands the same at every k-point. None of the orders that were searched is one."]}}